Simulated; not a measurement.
{"reaction": "HfCpCl3 + SiH(OSiH3)3 → Hf(Si(OSiH3)3)CpCl2 + HCl", "site": "SiH(OSiH3)3 stands for a hydride. The surface is silica.", "what": "Exchange. It breaks Hf–Cl and H–Si, and makes Hf–Si and H–Cl.", "abbreviations": {"Cp": "cyclopentadienyl, C5H5"}, "about": "In area-selective deposition, unwanted growth often starts at a few sites or flaws of the surface that should stay bare. This is one first reaction at such a site, of a precursor, a fragment of one, an inhibitor, a co-reactant or a by-product. The second reactant is a small molecule that stands for one site of a surface, and its other groups only cap the bonds that would go on into the solid. It's free in the gas, so it lacks the solid's stiffness, crowding and neighbouring sites, and a cap that bends round and binds can set a value or a trend. Each molecule is taken as a monomer, though some dimerise, as many of Al's do. The entropies and rates are those of two free molecules, so they don't give a chance of sticking to a surface. The reaction was listed by rule, so the same pair may react faster in another way, and its molecules may never have been made. A complex may be held by a cap, and needn't be the lowest. Formulas show which atoms were joined at the start, and no multiple bonds.", "method": {"program": "PySCF 2.15.1, in Gaussian basis sets with density fitting. Elements beyond Kr have scalar-relativistic core potentials, and lighter ones no relativity.", "search": "The learned potential OrbMol-v2 searched each molecule's shapes, conformers and spins. It sought the path from random guesses with the bonds half made, and by drawing the free molecules together, and followed each saddle down on both sides. Isomers of one complex are taken to interconvert freely.", "structures": "The lowest few forms of each molecule and the lowest path's saddles were relaxed in ωB97X-D3(BJ), in def2-TZVP with def2-SVP on C and H. So were that path's intermediates, and the reactants' complex and the deepest one where the potential binds them by over 34 kJ/mol, in one whole spin. That functional also gave the harmonic vibrations (by finite differences), the dipoles, the Mayer bond orders and the Hirshfeld charges, whose free atoms are spherical, spin-restricted Hartree–Fock ones.", "energies": "Single points on those structures in def2-TZVPD, with no counterpoise correction. ωB97M-V is the main method, and each molecule has the spin that is lowest in it. Open shells are unrestricted, and so is a singlet saddle, pair's complex or molecule with a partly filled d shell, where ωB97X-D3(BJ) finds that lower. Those states were tested for stability only in that functional, from which the others start. The d⁰ molecules of Cr, Ru and Os were tested too, unless a doubt says otherwise, but are taken as open shells only where all four functionals prefer that by 8 kJ/mol or more, since exact exchange favours it. Other singlet molecules are restricted and untested. r²SCAN has no exact exchange, and usually puts barriers too low. Spin–orbit coupling is left out, but for the levels of free O, OH and halogen atoms, which are from separate first-order PBE0 runs in our DFT code.", "thermal_terms": "Ideal gases at 1 bar, of rigid rotors with unscaled harmonic vibrations, each in one conformer. The entropy of modes under about 100 cm⁻¹ is damped by Grimme's formula. All the methods share these terms.", "rates": "Transition-state theory from the free reactants over each saddle, with Eckart's tunnelling. That is in series with their meeting, as hard spheres 5 Å across, and with the products' parting, by detailed balance with such a meeting (or for a single product, with its falling apart at kT/h). They're forward rates, in the limit of high pressure, with any complex in a steady state. An error of 10 kJ/mol changes one eightfold at 300 °C. The shared entropies' error can be tenfold too, and isn't in the spread."}, "known_errors": ["Against measurements on small molecules, ωB97M-V missed three of our five marks. Its reaction enthalpies are off by 7 kJ/mol on average (8%) in 27 cases with no transition metal, which passed, and by 20 (24%) in 14 with one, which missed. Its 16 rates of abstraction are off threefold on average, which passed. Its 12 other rates are off twentyfold, and their changes between like cases by 106%, which missed. The worst are its only two of transition metals: Ti(NMe2)4 with NH3 is ten million times too slow, for no known reason, and Fe(CO)4 with H2, which changes spin, 20,000 times too fast. Its 20 activation energies are off by 7 kJ/mol (42%), which missed. In that order CCSD(T), which lacks that Ti case, is off by 6%, 16%, elevenfold, eightfold and 21%. Four more cases have no calculated rate. Nearly all the rates are of silanes and germanes, and none is of Mo, W, Ru, Rh or Ir, nor of an exchange between centres, a silylation, an addition to an oxo or a transfer of O.", "In 47 random cases with a rate, most of them small, a separate search from other random starts gave one over ten times higher in 1 (2%), by 300,000 times, and over ten times lower in 2.", "DFT refines only the potential's lowest saddle for a stage, unless that fails. ", "No site's model was checked against a measurement on a surface. So a small difference between two sites may be chance."], "molecules": {"HfCpCl3": {"spin": "singlet", "reacting_bonds": ["Hf–Cl 2.35 Å, order 1.10"], "charges_e": ["Hf +0.56"], "dipole_D": 4.32, "symmetry_number": 1}, "SiH(OSiH3)3": {"spin": "singlet", "reacting_bonds": ["H–Si 1.47 Å, order 0.97"], "dipole_D": 0.9, "symmetry_number": 3}, "Hf(Si(OSiH3)3)CpCl2": {"spin": "singlet", "reacting_bonds": ["Hf–Si 2.68 Å, order 0.92"], "charges_e": ["Hf +0.49"], "dipole_D": 3.6, "symmetry_number": 1}, "HCl": {"spin": "singlet", "reacting_bonds": ["H–Cl 1.28 Å, order 0.99"], "dipole_D": 1.26, "symmetry_number": 1}}, "reaction_enthalpy_at_298_K_kJ_mol": {"ωB97M-V": 191.6, "PW6B95-D3(BJ)": 185.8, "PBE0-D3(BJ)": 181.6, "r²SCAN-D4": 198.3, "range": "16.7 kJ/mol, 9% of their mean size", "signs": "agree"}, "of_which_zero_point_kJ_mol": -7.6, "reaction_entropy_at_298_K_J_mol_K": -37.1, "ωB97M-V_reaction_free_energy_at_1_bar_kJ_mol": {"100 °C": 206.4, "200 °C": 211.2, "300 °C": 216.1, "400 °C": 221.0}, "paths": [{"whole_spin": "singlet", "tries": 200, "path": "The lowest found. A lower one may exist.", "stages": [{"saddle_between": "the reactants' complex and the products' complex, by descents on the potential, whose saddle is like this one", "imaginary_mode_cm-1": "462i", "enthalpy_over_the_free_reactants_at_298_K_kJ_mol": {"ωB97M-V": 202.4, "PW6B95-D3(BJ)": 183.7, "PBE0-D3(BJ)": 183.9, "r²SCAN-D4": 199.6, "range": "18.7 kJ/mol, 10% of their mean size", "signs": "agree"}, "of_which_zero_point_kJ_mol": -1.5, "entropy_at_298_K_J_mol_K": -220.4, "parting": ["Hf–Cl 2.75 Å, order 0.47", "H–Si 2.13 Å, order 0.08"], "forming": ["Hf–Si 2.78 Å, order 0.83", "H–Cl 1.36 Å, order 0.71"], "other_bonds_between_the_two": ["Hf–Si 3.51 Å, order 0.14", "Hf–H 2.38 Å, order 0.20"], "charge_on_the_first_reactants_atoms_e": 0.1, "structure_Å": "Hf 0.00 0.00 0.00; C -0.37 -2.29 -0.92; H 0.08 -3.15 -0.42; C -1.66 -1.75 -0.66; H -2.40 -2.15 0.04; C -1.85 -0.64 -1.52; H -2.72 0.01 -1.54; C -0.67 -0.48 -2.30; H -0.49 0.31 -3.03; C 0.24 -1.51 -1.93; H 1.24 -1.65 -2.34; Cl 1.12 -1.68 1.86; Cl -1.00 2.15 -0.24; Cl 2.30 0.56 -0.40; Si -0.04 1.90 2.96; H 0.78 1.22 1.89; H 0.70 1.70 4.22; H -0.15 3.33 2.62; O -1.51 1.17 3.04; Si -1.91 -0.06 2.01; H -0.17 -1.29 1.99; O -3.38 0.29 1.35; Si -4.25 1.61 0.91; H -3.67 2.85 1.48; H -4.30 1.70 -0.57; H -5.63 1.43 1.43; O -2.20 -1.40 2.93; Si -3.58 -2.19 3.34; H -4.57 -1.25 3.94; H -3.23 -3.24 4.33; H -4.18 -2.82 2.14"}]}], "rates": {"°C": [100, 200, 300, 400], "log10_rate_constant_cm3_per_molecule_and_s": {"ωB97M-V": [-46.2, -40.0, -35.9, -33.0], "PW6B95-D3(BJ)": [-43.6, -37.9, -34.2, -31.5], "PBE0-D3(BJ)": [-43.6, -37.9, -34.2, -31.6], "r²SCAN-D4": [-45.8, -39.7, -35.6, -32.8], "range": [2.6, 2.1, 1.7, 1.5]}, "ωB97M-V_log10_chance_per_collision": [-36.5, -30.4, -26.3, -23.4], "ωB97M-V_limited_at_300_°C_by": "a saddle", "ωB97M-V_tunnelling_factor_at_the_highest_saddle": [1.1, 1.1, 1.1, 1.0]}, "doubts": ["Some of these results are doubtful; see the notes after them."], "notes_on_the_results": {"doubts": ["The highest saddle is also held by another of the model's groups (Hf–H 2.38 Å, order 0.20). Unless that is a neighbouring group of the site itself, a surface may not offer it, so the saddle may lie too low."]}, "run_times": ["search over shapes, conformers and spins, with the learned potential OrbMol-v2, 3 runs (2 to 17 atoms): 10 to 73 s each on 4 vCPUs (AMD EPYC).", "ωB97X-D3(BJ) relaxations and vibrations, and single points in four functionals, in PySCF, 2 runs (14 to 17 atoms): 1,043 to 1,118 s each on 8 vCPUs (AMD EPYC).", "search over shapes, conformers and spins, with the learned potential OrbMol-v2 (29 atoms): 170 s on 16 vCPUs (AMD EPYC).", "ωB97X-D3(BJ) relaxations and vibrations, and single points in four functionals, in PySCF, 2 runs (29 atoms): 4,938 to 5,609 s each on 32 vCPUs (AMD EPYC).", "ωB97X-D3(BJ) relaxations and vibrations, and single points in four functionals, in PySCF (2 atoms): 8 s on 4 vCPUs (AMD EPYC).", "search for a reaction's path, with the learned potential OrbMol-v2, 2 runs (31 atoms): 1,047 to 1,585 s each on 16 vCPUs (AMD EPYC, Intel Xeon).", "ωB97X-D3(BJ) saddle search and vibrations, and single points in four functionals, in PySCF (31 atoms): 5,476 s on 32 vCPUs (AMD EPYC)."]}